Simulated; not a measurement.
{"title": "Ar dissolved in orthorhombic MoN, between its sites and at its vacancies", "series": ["Ar in conducting nitrides, at vacancies", "Ar in conducting nitrides, between the sites", "Light impurities in orthorhombic MoN, at Mo vacancies", "Light impurities in orthorhombic MoN, at N vacancies", "Light impurities in orthorhombic MoN, between the sites"], "method": "Plane-wave PAW DFT in VASP 6.6.1, in a neutral periodic cell of the ideal crystal, of fixed size, with no spin–orbit coupling. The supercells have no spin, though PBEsol tested the guest's main structures for a moment. The learned potentials PET-OMat-S 1.0 and PET-MAD-S 1.6 proposed structures and shaped the optimiser's steps, and give none of the values. r²SCAN relaxed them with quicker settings: a coarse 2×2×2 k-mesh, a smearing of 0.2 eV, a cutoff of 400 eV, and softer PAW datasets, some with fewer semicore shells. Those also gave the guest's force constants, by central differences with the host held still. Its final energies are single points at 500 eV, with the recommended or harder datasets, on a 6×6×5 mesh in the coarse mesh's density (Harris's energy), extrapolated from a smearing of 0.1 eV to none. For those each structure was given any symmetry that it had within 0.1 Å, and stretched to those datasets' lattice, which was relaxed at 800 eV. r²SCAN+rVV10, PBEsol and RPBE gave single points at those structures on the coarse mesh, stretched to each one's own lattice (for r²SCAN+rVV10 only to first order, by the pressure), and take r²SCAN's correction for the mesh and its force constants. Each relaxed its own gases and elements.", "search": "Each potential relaxed the guest from starts all over the crystal and within 2.8 Å of each vacancy, and shook the lowest forms. Forms with a neighbour of another element in the vacancy, and the guest at that neighbour's site, were also sought. r²SCAN screened the unlike low ones by single points, and relaxed the likeliest. A lower form can be missed, and the guest meets no other defect or guest. Twenty random cases were searched again, harder and from another seed but with the same potentials. They gave no lower interstitial, and one trap that was 0.04 eV lower. ", "definitions": "A solution energy is that of putting one guest atom in the crystal, in the lowest form found, and is positive where that costs energy. It's static unless it has the zero-point energies, of the guest and the gas alone. At a vacancy the guest may take the empty site or lie beside it, and the removed atom joins its own pure element (body-centred cubic Mo; N₂ gas), so those energies are lower in a crystal that is poor in that element, and the sites are not for one equilibrium. A binding energy is that gained when an interstitial guest meets a vacancy that is already there. A solubility is the guests per host atom in equilibrium with 1 bar of each named gas, for an ideal gas and guests that don't meet. Above about −2 it only says how far the guest's activity must fall for the solution to be dilute, and any compound that the guest forms with the host would cap it. Values at a temperature count the guest's own harmonic vibrations and its equivalent places, but not the host's vibrations, expansion, melting or changes of phase, which can be worth a decade or two. A relaxation volume is the defect's swelling of the crystal at a fixed shape: the rise in the cell's pressure times its volume, over the bulk modulus for an even scaling of the perfect crystal. A free crystal's can differ much where the crystal is anisotropic or its atoms shift under pressure, and a small one even in sign. The strain energy is roughly what the even swelling would release, and hasn't been taken off.", "known_errors": "We found no sound measurement for this sort of guest and host, so these values are unchecked. In tests, a still finer mesh moved solution and binding energies by up to 0.07 eV (6%) in eight cases, harder datasets at 600 eV by up to 0.04 eV (1%) in six, and a self-consistent density moved five solution energies by up to 0.03 eV (1%). Seventeen metals' vacancies were within 3% of a second program's. The fine mesh's own correction can be 0.6 eV (20 to 60%), so the other methods, which borrow it, aren't wholly independent. The cell's size wasn't tested. Relaxation volumes come from the coarse mesh, and were up to 12% off for five interstitials, and probably about 20% for copper's vacancy, though one doubtful test gave 50%.", "doubts": ["Some of these results are doubtful; see the notes after them."], "host": {"name": "orthorhombic MoN", "structure": "MnP type, a distortion of the NiAs stacking, as a model of the hexagonal δ phase, which is unstable at 0 K in r²SCAN", "space_group": "Pnma (62)", "r²SCAN lattice constants, Å": [5.625, 2.857, 5.024], "r²SCAN bulk modulus, under a uniform stretch with no relaxation, GPa": 370, "supercell": "96 sites, about 10 Å or more from their images", "formation energy, eV per atom": {"r²SCAN": -0.5, "r²SCAN+rVV10": -0.58, "PBEsol": -0.61, "RPBE": -0.23}, "r²SCAN mean Bader charges, e": {"Mo": 1.46, "N": -1.46}}, "forms": {"as an interstitial": {"solution energy, eV": {"from Ar gas": {"static": {"r²SCAN": 12.7, "r²SCAN+rVV10": 12.67, "PBEsol": 12.61, "RPBE": 12.77}, "with zero-point energies": {"r²SCAN": 12.75, "r²SCAN+rVV10": 12.72, "PBEsol": 12.66, "RPBE": 12.83}}}, "agreement": "r²SCAN, r²SCAN+rVV10, PBEsol and RPBE put the static solution energy from Ar gas from 12.61 to 12.77 eV, a spread of 1% of r²SCAN's value.", "log₁₀ of the solubility in this form": {"under Ar": {"100 °C": {"r²SCAN": -179.0, "r²SCAN+rVV10": -178.6, "PBEsol": -177.8, "RPBE": -180.0}, "400 °C": {"r²SCAN": -102.3, "r²SCAN+rVV10": -102.1, "PBEsol": -101.7, "RPBE": -102.9}, "800 °C": {"r²SCAN": -66.8, "r²SCAN+rVV10": -66.7, "PBEsol": -66.4, "RPBE": -67.2}}}, "r²SCAN's lowest form": {"form": "The guest is on a site of N, 0.03 Å from its centre. Site with no atom of its own within 0.7 Å: N (3.4 Å from the guest). An atom of N (2.7 Å from the guest) lies off the sites, or shares one. An atom of N (3.9 Å from the guest) lies off the sites, or shares one.", "guest's nearest atoms' distances, Å": {"Mo": [2.42, 2.42, 2.42, 2.49, 2.49, 2.51], "N": [2.66, 2.79, 2.86, 2.88, 2.91, 2.93, 2.98, 3.08, 3.14]}, "guest's Bader charge, e": -0.28, "guest's Bader volume, Å³": 12.8, "quanta of the guest's vibrations, meV": [35, 35, 37], "relaxation volume, Å³": 22.0, "strain energy of the fixed cell, eV": 0.58, "atoms around the guest (x y z from it, Å)": "Mo -1.45 1.60 1.10; Mo -1.41 0.03 -1.97; Mo -1.43 -1.64 1.06; Mo 1.62 -1.66 0.88; Mo 1.56 -0.24 -1.93; Mo 1.53 1.62 1.15; N 2.18 1.33 -0.77; N 0.00 2.79 0.02; N 0.00 -2.86 0.00; N 0.14 -1.45 2.48; N 0.16 1.39 -2.55; N 0.07 -1.49 -2.53; N 0.06 1.43 2.61; N -2.63 1.40 -0.78; N -2.64 -1.47 -0.85; N -2.80 -0.03 1.74; N 2.84 -0.03 1.72; N 3.01 -1.43 -0.79"}}, "at the Mo vacancy": {"lone vacancy's formation energy, eV": {"r²SCAN": 0.98, "r²SCAN+rVV10": 1.16, "PBEsol": 1.38, "RPBE": 0.69}, "solution energy, with the making of the vacancy, eV": {"from Ar gas": {"static": {"r²SCAN": 8.27, "r²SCAN+rVV10": 8.25, "PBEsol": 8.49, "RPBE": 8.33}, "with zero-point energies": {"r²SCAN": 8.33, "r²SCAN+rVV10": 8.3, "PBEsol": 8.54, "RPBE": 8.39}}}, "binding energy, eV": {"static": {"r²SCAN": 5.4, "r²SCAN+rVV10": 5.58, "PBEsol": 5.51, "RPBE": 5.13}, "with zero-point energies": {"r²SCAN": 5.4, "r²SCAN+rVV10": 5.58, "PBEsol": 5.5, "RPBE": 5.13}}, "agreement": "r²SCAN, r²SCAN+rVV10, PBEsol and RPBE put the static binding energy from 5.13 to 5.58 eV, a spread of 8% of r²SCAN's value.", "log₁₀ of the vacancies per host atom that would trap half of the guests": {"100 °C": {"r²SCAN": -72.9, "r²SCAN+rVV10": -75.4, "PBEsol": -74.3, "RPBE": -69.2}, "400 °C": {"r²SCAN": -40.4, "r²SCAN+rVV10": -41.8, "PBEsol": -41.2, "RPBE": -38.3}, "800 °C": {"r²SCAN": -25.3, "r²SCAN+rVV10": -26.2, "PBEsol": -25.8, "RPBE": -24.0}}, "in r²SCAN": {"form": "The guest is on a site of Mo, 0.15 Å from its centre.", "guest's nearest atoms' distances, Å": {"N": [2.42, 2.42, 2.42, 2.42, 2.44, 2.5], "Mo": [2.74, 2.89, 2.89, 2.89, 2.95, 2.95, 3.1, 3.1]}, "guest's Bader charge, e": -0.1, "guest's Bader volume, Å³": 13.5, "quanta of the guest's vibrations, meV": [32, 36, 45], "relaxation volume, Å³": 9.0, "strain energy of the fixed cell, eV": 0.1, "atoms around the guest (x y z from it, Å)": "N -1.54 -1.60 0.95; N -1.54 1.60 0.95; N 1.58 1.55 -0.97; N 1.58 -1.55 -0.97; N -1.41 0.00 -1.99; N 1.78 0.00 1.76; Mo -2.73 0.00 -0.19; Mo 2.88 0.00 -0.22; Mo 0.12 -1.55 2.43; Mo 0.12 1.55 2.43; Mo 0.13 2.95 0.06; Mo 0.13 -2.95 0.06; Mo 0.15 1.50 -2.71; Mo 0.15 -1.50 -2.71"}}, "at the N vacancy": {"lone vacancy's formation energy, eV": {"r²SCAN": 2.12, "r²SCAN+rVV10": 2.32, "PBEsol": 2.32, "RPBE": 1.45}, "solution energy, with the making of the vacancy, eV": {"from Ar gas": {"static": {"r²SCAN": 10.74, "r²SCAN+rVV10": 10.78, "PBEsol": 10.9, "RPBE": 10.69}, "with zero-point energies": {"r²SCAN": 10.79, "r²SCAN+rVV10": 10.83, "PBEsol": 10.96, "RPBE": 10.74}}}, "binding energy, eV": {"static": {"r²SCAN": 4.08, "r²SCAN+rVV10": 4.22, "PBEsol": 4.03, "RPBE": 3.53}, "with zero-point energies": {"r²SCAN": 4.08, "r²SCAN+rVV10": 4.21, "PBEsol": 4.02, "RPBE": 3.53}}, "agreement": "r²SCAN, r²SCAN+rVV10, PBEsol and RPBE put the static binding energy from 3.53 to 4.22 eV, a spread of 17% of r²SCAN's value.", "log₁₀ of the vacancies per host atom that would trap half of the guests": {"100 °C": {"r²SCAN": -55.0, "r²SCAN+rVV10": -56.9, "PBEsol": -54.3, "RPBE": -47.7}, "400 °C": {"r²SCAN": -30.5, "r²SCAN+rVV10": -31.5, "PBEsol": -30.1, "RPBE": -26.4}, "800 °C": {"r²SCAN": -19.1, "r²SCAN+rVV10": -19.7, "PBEsol": -18.8, "RPBE": -16.5}}, "in r²SCAN": {"form": "The guest is on a site of N, 0.14 Å from its centre.", "guest's nearest atoms' distances, Å": {"Mo": [2.37, 2.37, 2.37, 2.43, 2.5, 2.51], "N": [2.79, 2.85, 2.85, 2.9, 2.91, 2.94, 2.98, 3.02]}, "guest's Bader charge, e": -0.33, "guest's Bader volume, Å³": 12.5, "quanta of the guest's vibrations, meV": [36, 38, 39], "relaxation volume, Å³": 12.3, "strain energy of the fixed cell, eV": 0.18, "atoms around the guest (x y z from it, Å)": "Mo -1.28 -0.04 1.99; Mo -1.30 -1.63 -1.12; Mo -1.30 1.65 -1.10; Mo 1.77 -0.05 1.67; Mo 1.75 -1.58 -0.82; Mo 1.76 1.59 -0.81; N 0.12 -2.79 -0.01; N 0.13 2.85 -0.01; N 0.27 1.41 2.46; N 0.30 1.45 -2.49; N 0.30 -1.40 2.54; N 0.29 -1.45 -2.54; N -2.47 1.46 0.81; N -2.53 -1.43 0.81; N -2.66 0.00 -1.74; N 2.95 0.00 -1.72; Mo -1.18 0.04 -3.25"}}}, "notes_on_the_results": {"doubts": ["The fixed cell holds 0.58 eV of strain with the lowest interstitial, and in a larger one its energy would probably be lower by half of that or more."]}, "run_times": ["a perfect crystal, relaxed in r²SCAN in VASP, 3 runs (1 to 8 atoms): 80 to 1,858 s each on 32 vCPUs (AMD EPYC).", "a perfect crystal, relaxed in PBEsol in VASP, 2 runs (1 to 8 atoms): 40 to 996 s each on 32 vCPUs (AMD EPYC).", "a perfect crystal, relaxed in RPBE in VASP, 2 runs (1 to 8 atoms): 49 to 1,323 s each on 32 vCPUs (AMD EPYC).", "a perfect crystal, relaxed in r²SCAN+rVV10 in VASP, 2 runs (1 to 8 atoms): 50 to 1,572 s each on 32 vCPUs (AMD EPYC).", "a reference gas, relaxed in r²SCAN in VASP, with its vibrations, 2 runs (1 to 2 atoms): 55 to 351 s each on 16 vCPUs (AMD EPYC).", "a reference gas, relaxed in PBEsol in VASP, with its vibrations, 2 runs (1 to 2 atoms): 25 to 131 s each on 16 vCPUs (AMD EPYC, Intel Xeon).", "a reference gas, relaxed in RPBE in VASP, with its vibrations, 2 runs (1 to 2 atoms): 31 to 185 s each on 16 vCPUs (AMD EPYC).", "a reference gas, relaxed in r²SCAN+rVV10 in VASP, with its vibrations, 2 runs (1 to 2 atoms): 80 to 1,448 s each on 16 vCPUs (AMD EPYC, Intel Xeon).", "single points in r²SCAN and r²SCAN+rVV10 in VASP, with Bader charges by critic2, and r²SCAN's levels on the fine mesh, 10 runs (95 to 97 atoms): 2,908 to 10,907 s each on 32 vCPUs (AMD EPYC, Intel Xeon).", "a PBEsol single point in VASP, on the coarse mesh, 10 runs (95 to 97 atoms): 409 to 1,273 s each on 16 vCPUs (AMD EPYC, Intel Xeon).", "a RPBE single point in VASP, on the coarse mesh, 10 runs (95 to 97 atoms): 516 to 1,548 s each on 16 vCPUs (AMD EPYC, Intel Xeon).", "a search for forms and paths with the learned potential PET-OMat-S 1.0, which only proposes structures (97 atoms): 2,818 s on 8 vCPUs (AMD EPYC).", "a search for forms and paths with the learned potential PET-MAD-S 1.6, which only proposes structures (97 atoms): 1,872 s on 8 vCPUs (AMD EPYC).", "the choice of the next runs, with any further paths from the learned potential PET-OMat-S 1.0, 16 runs: 3 to 315 s each on 4 vCPUs (AMD EPYC, Intel Xeon).", "a r²SCAN single point in VASP, to screen a proposed structure, 169 runs (95 to 97 atoms): 391 to 1,277 s each on 16 vCPUs (AMD EPYC, Intel Xeon).", "a r²SCAN relaxation in VASP, with the guest's force constants, 13 runs (96 to 97 atoms): 1,382 to 7,600 s each on 32 vCPUs (AMD EPYC, Intel Xeon).", "a r²SCAN search for a saddle in VASP, with the guest's force constants and a descent to its ends, 12 runs (97 atoms): 2,185 to 8,231 s each on 32 vCPUs (AMD EPYC, Intel Xeon).", "a r²SCAN search for a saddle in VASP, from an elastic band, with the guest's force constants and a descent to its ends, 2 runs (97 atoms): 3,793 to 3,846 s each on 32 vCPUs (AMD EPYC, Intel Xeon).", "PBEsol single points in VASP, with and without spin, 4 runs (96 to 97 atoms): 1,181 to 2,447 s each on 16 vCPUs (AMD EPYC, Intel Xeon).", "a search for single sites' forms with the learned potential PET-MAD-S 1.6, which only proposes structures, 2 runs (95 atoms): 466 to 624 s each on 4 vCPUs (AMD EPYC).", "a search for single sites' forms with the learned potential PET-OMat-S 1.0, which only proposes structures, 2 runs (95 atoms): 341 to 469 s each on 4 vCPUs (AMD EPYC).", "a r²SCAN relaxation in VASP, 2 runs (95 atoms): 708 to 2,283 s each on 32 vCPUs (Intel Xeon).", "a search for the guest's forms at a vacancy with the learned potential PET-OMat-S 1.0, which only proposes structures, 4 runs (96 atoms): 82 to 372 s each on 8 vCPUs (AMD EPYC, Intel Xeon).", "a search for the guest's forms at a vacancy with the learned potential PET-MAD-S 1.6, which only proposes structures, 2 runs (96 atoms): 148 to 297 s each on 8 vCPUs (AMD EPYC, Intel Xeon)."]}